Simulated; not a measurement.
{"formula": "ZnAu2SiTe4", "space_group": "I-42m", "property": "plasma frequency and Fermi velocity", "method": {"name": "r²SCAN+rVV10", "program": "The DFT code and BoltzTraP2 26.3.1", "known_error": "In our tests on 28 metals, its plasma frequencies missed the measured ones by 13% in the median and were mostly too high, most of all in the magnets Fe and FeSn, at 1.7 and 2.6 times the measured."}, "caution": "Some of these results are doubtful; see the notes after them.", "values": {"plasma_frequency_eV": null, "rms_fermi_velocity_1e5_m_per_s": null, "resistivity_times_mean_free_path_1e-16_ohm_m2": null}, "structure": {"cell": {"a": 6.099, "c": 12.438}, "sites": [["Au", "4d", 0, 0.5, 0.25], ["Zn", "2a", 0, 0, 0], ["Si", "2b", 0, 0, 0.5], ["Te", "8i", 0.2416, 0.2416, 0.3803]], "relaxed_in": "r²SCAN+rVV10", "starting_structure": "a guess, made by putting other elements into a known structure and scaling its cell"}, "ground_state": {"method": "r²SCAN+rVV10", "program": "dft", "energy_above_hull_meV_per_atom": 103, "magnetic_order": "none"}, "notes_on_the_results": {"notes": ["BoltzTraP2 interpolated the bands from 13022 irreducible k-points. The sums over the Fermi surface are at 300 K, without spin–orbit coupling. The plasma frequency is Drude's, unscreened. All electrons are taken to have one mean free path λ, which isn't calculated. Correlations that make electrons heavier are left out. The figures below failed a check, so they are only a guide, and aren't given as values.", "The plasma frequency is 0.24 eV in the ab plane and 0.15 along c, with a root mean square of 0.21. The root-mean-square velocity is 3.98 × 10⁵ m/s. On their own k-mesh, these sums have 0.003 states per eV and atom at the Fermi level.", "The resistivity times λ is 4400 × 10⁻¹⁶ Ω m² in the ab plane and 7900 along c, with a harmonic mean of 5100. A product of over 999 isn't given as a value, since it is only rough, and the k-mesh's noise can make it far too low.", "With under 0.02 states per eV and atom at the Fermi level the sums are unsure, since the k-meshes may miss or misjudge such small pockets of carriers. The valence and conduction bands overlap by next to nothing, if at all, so the number of carriers depends strongly on the temperature.", "A plasma frequency under 0.2 eV may be mostly the k-mesh's noise.", "The remaining notes are on the crystal's structure and ground state.", "The ground state's bands, in r²SCAN+rVV10, touch or overlap only slightly, and that functional can close a real gap."]}, "run_times": {"this_property": ["r²SCAN+rVV10 single point with band energies (8 atoms, 200 k-points, bands at 46 k-points): 41 s on 4 vCPUs (AMD EPYC).", "r²SCAN+rVV10 single point with band energies, 18 runs (8 atoms, 200 k-points): from 18 s (bands at 100 k-points) to 2.0 min (bands at 1,860 k-points) on 16 vCPUs (AMD EPYC), summing to 19 min.", "BoltzTraP2, band interpolation and Boltzmann transport, 4 runs (8 atoms, 3 bands): from 2 s (46 irreducible k-points) to 17 s (1,590 irreducible k-points) on 4 vCPUs (Intel Xeon), summing to 23 s.", "BoltzTraP2, band interpolation and Boltzmann transport, 2 runs (8 atoms, 3 bands): 1.7 min (4,641 irreducible k-points) and 15 min (13,022 irreducible k-points) on 32 vCPUs.", "Together these used 14 vCPU-hours."]}}